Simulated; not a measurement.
{"series": "The ideal strength of WC-type crystals in compression along [1 0 -1 0]", "what_changes": "the crystal", "about": "These values are gathered from the members' own records, and the series may have further members that aren't given here. A pair of members is compared in the methods that have both. The methods disagree on it if two put it in opposite orders, each by more than any stated margin, and it's otherwise too close to tell if one is within that margin. Signs are counted likewise. A percentage is null where the mean size is within the margin. Agreement between methods doesn't show that they're right.", "quantities": [{"quantity": "the peak stress, in GPa", "methods_and_checks": ["The ideal strength is the first peak of the true stress against the engineering strain, along a path that keeps the cell's periodicity and the symmetry that the load leaves. It is an upper bound for a crystal with no defects, and real ones usually fail far below it. Each functional followed its own path in VASP 6.6.1 (a patched build). Values of this sort haven't been checked against measurements."], "members": [{"member": "WC-type TaN", "r2SCAN": 109.0, "PBEsol": 103.3, "RPBE": 99.2}, {"member": "WC-type WC", "note": "In r²SCAN the path becomes unstable at about 15.8% strain and 109.1 GPa, which is 100% of its highest stress, by a long elastic wave that runs along about (-0.7, 0, 0.7) in x, y and z and moves the atoms along (0.8, 0, 0.6). Beyond that the crystal would leave this path. It may fail there, or turn into a less symmetric form that carries more, which wasn't followed.", "r2SCAN": 109.5, "PBEsol": 103.9, "RPBE": 100.2}], "agreement": {"margin": 0.2, "all methods": {"on_each_member's_sign": {"agree": 2, "disagree": 0}, "on_each_pair's_order": {"agree": 1, "disagree": 0}}, "PBEsol against r2SCAN": {"on_each_member's_sign": {"agree": 2, "disagree": 0}, "on_each_pair's_order": {"agree": 1, "disagree": 0}, "mean_difference": -5.65, "mean_absolute_difference_as_percent_of_the_mean_size": 5.2, "mean_absolute_difference_in_changes_between_members_as_percent_of_their_mean_size": 20.0}, "RPBE against r2SCAN": {"on_each_member's_sign": {"agree": 2, "disagree": 0}, "on_each_pair's_order": {"agree": 1, "disagree": 0}, "mean_difference": -9.55, "mean_absolute_difference_as_percent_of_the_mean_size": 8.7, "mean_absolute_difference_in_changes_between_members_as_percent_of_their_mean_size": 100.0}}}, {"quantity": "the strain at the peak, in per cent", "methods_and_checks": ["The ideal strength is the first peak of the true stress against the engineering strain, along a path that keeps the cell's periodicity and the symmetry that the load leaves. It is an upper bound for a crystal with no defects, and real ones usually fail far below it. Each functional followed its own path in VASP 6.6.1 (a patched build). Values of this sort haven't been checked against measurements."], "members": [{"member": "WC-type TaN", "r2SCAN": 16.6, "PBEsol": 16.6, "RPBE": 16.6}, {"member": "WC-type WC", "note": "In r²SCAN the path becomes unstable at about 15.8% strain and 109.1 GPa, which is 100% of its highest stress, by a long elastic wave that runs along about (-0.7, 0, 0.7) in x, y and z and moves the atoms along (0.8, 0, 0.6). Beyond that the crystal would leave this path. It may fail there, or turn into a less symmetric form that carries more, which wasn't followed.", "r2SCAN": 16.0, "PBEsol": 15.3, "RPBE": 15.6}], "agreement": {"margin": 2.0, "all methods": {"on_each_member's_sign": {"agree": 2, "disagree": 0}, "on_each_pair's_order": {"agree": 0, "disagree": 0, "too_close_to_tell": 1}}, "PBEsol against r2SCAN": {"on_each_member's_sign": {"agree": 2, "disagree": 0}, "on_each_pair's_order": {"agree": 0, "disagree": 0, "too_close_to_tell": 1}, "mean_difference": -0.35, "mean_absolute_difference_as_percent_of_the_mean_size": 2.1, "mean_absolute_difference_in_changes_between_members_as_percent_of_their_mean_size": null}, "RPBE against r2SCAN": {"on_each_member's_sign": {"agree": 2, "disagree": 0}, "on_each_pair's_order": {"agree": 0, "disagree": 0, "too_close_to_tell": 1}, "mean_difference": -0.2, "mean_absolute_difference_as_percent_of_the_mean_size": 1.2, "mean_absolute_difference_in_changes_between_members_as_percent_of_their_mean_size": null}}}]}